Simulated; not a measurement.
{"series": "Tensile strength of grain boundaries of Cu (fcc) with H", "what_changes": "the boundary, and with it the coverage", "about": "These values are gathered from the members' own records, and the series may have further members that aren't given here. A pair of members is compared in the methods that have both. The methods disagree on it if two put it in opposite orders, each by more than any stated margin, and it's otherwise too close to tell if one is within that margin. Signs are counted likewise. A percentage is null where the mean size is within the margin. Agreement between methods doesn't show that they're right.", "quantities": [{"quantity": "the ideal tensile strength, in GPa", "methods_and_checks": ["Plane-wave PAW DFT in VASP 6.6.1 (our patched build, which its runs name), at 0 K, without vibrations or spin–orbit coupling. A periodic bicrystal is stretched along its boundaries' normal, with its width held at the bulk's and no shear strain, and its atoms are relaxed at each step. The strength is the highest normal stress on that path. r²SCAN, PBEsol and RPBE each have a path of their own, on their own lattice and with their own random shaking. The cell is too small for a crack or a dislocation to start locally, so this is an ideal strength, far above a real one. In our tests, other shaking and a finer k-mesh changed 15 strengths of six boundaries by a median 2%, but one by over 10% (Cu with Bi), and moved Cu's stresses before the peak by up to 9% of its strength, and Al's by about 5%. Merely rerunning an Ir boundary that rearranges changed its strength by up to 12%. Doubling the cell's narrow side lowered the strength of Mo's Σ5 (310) by 11%, and made the Σ3 (111) of Mo and W give way sooner too, but didn't change that of NiAl's Σ5 (310). A second code, our DFT code, with the unstretched cell's height and shear relaxed, gave seven r²SCAN strengths from 5% lower to 0.5% higher. This sort passed its lab check, of the sign of a guest's effect in metals, but with no margin. By the median of two or three boundaries, r²SCAN had the right sign for 36 of 37 pairs of guest and metal that mechanical tests find embrittled, and for 4 of 6 that they find strengthened. Three of those six changes are within 2% of zero, and it wrongly has Th weaken Ir by about 30%. Two more pairs had too few values. Most of the measurements are loose, and the strengths' sizes are unchecked."], "members": [{"member": "Σ5 (210)[001] symmetric tilt boundary, at 7.0 atoms per nm²", "r²SCAN": 14.0, "PBEsol": 17.0, "RPBE": 11.3}, {"member": "Σ5 (310)[001] symmetric tilt boundary, at 4.9 atoms per nm²", "r²SCAN": 15.3, "PBEsol": 17.2, "RPBE": 11.2}], "agreement": {"margin": 0.9, "all methods": {"on_each_member's_sign": {"agree": 2, "disagree": 0}, "on_each_pair's_order": {"agree": 0, "disagree": 0, "too_close_to_tell": 1}}, "PBEsol against r²SCAN": {"on_each_member's_sign": {"agree": 2, "disagree": 0}, "on_each_pair's_order": {"agree": 0, "disagree": 0, "too_close_to_tell": 1}, "mean_difference": 2.45, "mean_absolute_difference_as_percent_of_the_mean_size": 16.7, "mean_absolute_difference_in_changes_between_members_as_percent_of_their_mean_size": 84.6}, "RPBE against r²SCAN": {"on_each_member's_sign": {"agree": 2, "disagree": 0}, "on_each_pair's_order": {"agree": 0, "disagree": 0, "too_close_to_tell": 1}, "mean_difference": -3.4, "mean_absolute_difference_as_percent_of_the_mean_size": 23.2, "mean_absolute_difference_in_changes_between_members_as_percent_of_their_mean_size": 107.7}}}, {"quantity": "its change from that of the clean boundary, in per cent", "methods_and_checks": ["Plane-wave PAW DFT in VASP 6.6.1 (our patched build, which its runs name), at 0 K, without vibrations or spin–orbit coupling. A periodic bicrystal is stretched along its boundaries' normal, with its width held at the bulk's and no shear strain, and its atoms are relaxed at each step. The strength is the highest normal stress on that path. r²SCAN, PBEsol and RPBE each have a path of their own, on their own lattice and with their own random shaking. The cell is too small for a crack or a dislocation to start locally, so this is an ideal strength, far above a real one. In our tests, other shaking and a finer k-mesh changed 15 strengths of six boundaries by a median 2%, but one by over 10% (Cu with Bi), and moved Cu's stresses before the peak by up to 9% of its strength, and Al's by about 5%. Merely rerunning an Ir boundary that rearranges changed its strength by up to 12%. Doubling the cell's narrow side lowered the strength of Mo's Σ5 (310) by 11%, and made the Σ3 (111) of Mo and W give way sooner too, but didn't change that of NiAl's Σ5 (310). A second code, our DFT code, with the unstretched cell's height and shear relaxed, gave seven r²SCAN strengths from 5% lower to 0.5% higher. This sort passed its lab check, of the sign of a guest's effect in metals, but with no margin. By the median of two or three boundaries, r²SCAN had the right sign for 36 of 37 pairs of guest and metal that mechanical tests find embrittled, and for 4 of 6 that they find strengthened. Three of those six changes are within 2% of zero, and it wrongly has Th weaken Ir by about 30%. Two more pairs had too few values. Most of the measurements are loose, and the strengths' sizes are unchecked."], "members": [{"member": "Σ5 (210)[001] symmetric tilt boundary, at 7.0 atoms per nm²", "r²SCAN": -26.9, "PBEsol": -20.4, "RPBE": -23.5}, {"member": "Σ5 (310)[001] symmetric tilt boundary, at 4.9 atoms per nm²", "r²SCAN": -12.5, "PBEsol": -7.3, "RPBE": -12.2}], "agreement": {"margin": 10.0, "all methods": {"on_each_member's_sign": {"agree": 1, "disagree": 0, "too_close_to_tell": 1}, "on_each_pair's_order": {"agree": 1, "disagree": 0}}, "PBEsol against r²SCAN": {"on_each_member's_sign": {"agree": 1, "disagree": 0, "too_close_to_tell": 1}, "on_each_pair's_order": {"agree": 1, "disagree": 0}, "mean_difference": 5.85, "mean_absolute_difference_as_percent_of_the_mean_size": 29.7, "mean_absolute_difference_in_changes_between_members_as_percent_of_their_mean_size": 9.0}, "RPBE against r²SCAN": {"on_each_member's_sign": {"agree": 2, "disagree": 0}, "on_each_pair's_order": {"agree": 1, "disagree": 0}, "mean_difference": 1.85, "mean_absolute_difference_as_percent_of_the_mean_size": 9.4, "mean_absolute_difference_in_changes_between_members_as_percent_of_their_mean_size": 21.5}}}]}